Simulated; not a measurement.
{"material": "I4/mmm Hf₃Te₂(001) on P6₃/mmc SrCuAs(10-10)", "family": "metals on semiconductors and insulators", "design": {"substrate": "SrCuAs", "film": "Hf3Te2", "fit": 1}, "method": "One abrupt interface between two stoichiometric slabs in vacuum, at 0 K, with the film strained to the substrate. Indices are on the axes of each space group's standard setting. Each crystal was relaxed beforehand in r²SCAN+rVV10 in VASP. The learned potential PET-MAD ranked its faces and endings, and with D3 chose the arrangement, and but for magnetic metals and some other magnets set the film's thinning and inner displacements and each slab's far face, which DFT holds as they are. r²SCAN+rVV10 in our DFT code (PAW, 480 eV, dipole correction) relaxed up to 6 Å on each side of the interface, and the same atoms of each slab alone, for up to three pairs of endings. The values are those of the pair with the highest work of separation less the cost of its two cuts, which is the potential's less what the bare slabs gain in DFT. Band edges are those of the unstrained bulk crystals in HSE06, plus any spin–orbit shift from r²SCAN in VASP, lined up by the atoms' potentials in each slab's middle, and followed to the interface along any field there.", "check_against_measurements": {"summary": "The barriers were compared with published measurements on 249 pairs, whatever face was measured and with a pair's two barriers related by its measured gap, and were 0.45 eV off for electrons and 0.53 for holes (root mean square), with the largest misses on wide gaps. Their differences between two substrates under one metal beat predicting none, though for electrons only narrowly without the gaps of over 5 eV, but those between two metals on one substrate didn't: they were 0.44 eV off against 0.38, though 70% of those measured at 0.2 eV or more had the right sign. The works were compared with those of 62 pairs, mostly from liquid drops on ceramics or glass and then raised by 28% (the median by which the solid metals' calculated surface energies exceed their liquids' measured surface tensions), and were 0.76 J/m² too high on average, most of all on nitrides, SiC and diamond, and their differences were worse than predicting none (1.04 against 0.54 J/m²). The dipole is unchecked. Where two metals' barriers were calculated to differ by 0.65 eV or more, the measured difference was typically a third of that, so a ranking of metals is the calculation's, and may not hold in real contacts. The 25 electron barriers that were calculated at 0.6 eV or less, with 1.5 eV or more for holes, were 0.5 eV too low on average. About a fifth of the library was added after this comparison: most of its magnets, ordered alloys and semimetals, every crystal of over 24 atoms, and those with Pr, Nd or a noble gas. Eleven electron barriers with those metals, seven of them Cr's, were then 0.77 eV off, or 0.43 without Cr on BN, which was 2.2 eV too low. Three more were stopped unfinished.", "properties": {"electron barrier": {"bar": "missed, with an error in a change of substrate of 0.63 eV, against a bar of 0.40 and 1.31 for predicting no change", "least_change_taken_as_resolved": "0.65 eV"}, "hole barrier": {"bar": "missed, with an error in a change of substrate of 0.80 eV, against a bar of 0.40 and 1.71 for predicting no change", "least_change_taken_as_resolved": "0.8 eV"}}, "failed": {"a barrier's change between two metals on one substrate": "an error of 0.44 eV, against a bar of 0.40 and 0.38 for predicting no change", "work of separation": "an error in a change of 1.04 J/m², against a bar of 0.45 and 0.54 for predicting no change"}}, "warnings": ["Nothing tests how far the two crystals would react in time, or whether this interface could be grown. Other faces, endings or oxygen contents can give very different values."], "caution": "Some of these results are doubtful; see the notes after them.", "substrate": {"formula": "SrCuAs", "space_group": "P6_3/mmc", "lattice_lengths_A": [4.242, 4.242, 8.512], "face": "(10-10)", "cells_in_the_ending": 1, "outer_planes_before_relaxing": "Cu, As at 1.2 Å, Sr₂ at 2.4 Å", "on_the_relaxed_bare_face": "each element's outermost atom lies at a depth of 0.0 Å for Cu, 0.8 Å for As and 2.1 Å for Sr", "hse06_gap_eV": 0.52, "r2scan_rvv10_gap_without_spin_orbit_coupling_eV": 0.11, "spin_orbit_coupling_included": true, "bare_ionisation_energy_eV": 3.52, "bare_electron_affinity_eV": 3.0}, "film": {"formula": "Hf3Te2", "space_group": "I4/mmm", "lattice_lengths_A": [3.68, 3.68, 18.276], "face": "(001)", "cells_in_the_ending": 1, "outer_planes_before_relaxing": "Te, Hf at 1.3 Å", "on_the_relaxed_bare_face": "each element's outermost atom lies at a depth of 0.0 Å for Te and 1.3 Å for Hf", "note": "The lattice lengths are the unstrained crystal's, and the bare levels the strained film's.", "bare_work_function_eV": 4.14}, "fit": "5 cells of Hf₃Te₂(001) on 2 of SrCuAs(10-10), with [120] along [1-210], in 72.2 Å² and 122 atoms; the film is strained by +3.4% and +3.1% in the plane and −1.8% along its normal", "values": {"electron_barrier_eV": 0.71, "hole_barrier_eV": -0.19, "work_of_separation_J_per_m2": 0.5, "shortest_distance_across_A": 2.48, "interface_dipole_eV": 0.43}, "standard_errors": {"electron_barrier_eV": 0.2, "hole_barrier_eV": 0.2, "interface_dipole_eV": 0.2}, "definitions": {"electron_barrier_eV": "The substrate's conduction edge less the Fermi level.", "hole_barrier_eV": "The Fermi level less the substrate's valence edge.", "work_of_separation_J_per_m2": "The energy to part the interface into two relaxed slabs, with the film still strained.", "shortest_distance_across_A": "The shortest distance between an atom of the substrate and one of the film.", "interface_dipole_eV": "How far joining raises the film's levels against the substrate's, from where a common vacuum level puts them.", "standard_errors": "Rough allowances for tied endings, a field in a slab, charge in r²SCAN's bands or a semimetal's gap on the k-mesh. They aren't statistical, and leave out the method's own error."}, "search": ["the learned potential PET-MAD, with D3's dispersion, relaxed 32 placings, and has a work of separation of 0.58 J/m² for this one", "SrCuAs ends, before relaxing and in one cell of its face, in Cu, As at 1.2 Å, Sr₂ at 2.4 Å", "Hf₃Te₂ ends, before relaxing and in one cell of its face, in Te, Hf at 1.3 Å"], "other_endings": [], "bonding": "shortest distance across 2.48 Å (Te–Cu, the film's atom first); contacts within 1.17 times their covalent radii and 0.7 Å of both atoms' shortest: Te–Cu 4.2 per nm² at 2.48–2.80 Å, Hf–Cu 1.4 per nm² at 3.37 Å", "structure": {"cell_A": [[8.484, 0.0, 0.0], [0.0, 8.512, 0.0], [0.0, 0.0, 53.76]], "symbols": "Cu As Sr Sr Cu As Cu As Sr Sr Cu As Cu As Sr Sr Cu As Cu As Sr Sr Cu As Cu As Sr Sr Cu As Cu As Sr Sr As Cu Cu As Sr Sr Cu As Cu As Sr Sr Cu As Cu As Sr Sr Cu As Cu As Sr Sr Cu As Cu As Sr Sr Cu As Cu As Sr Sr As Cu Te Hf Hf Hf Te Te Hf Hf Hf Te Te Hf Hf Hf Te Te Hf Hf Hf Te Te Hf Hf Hf Te Te Hf Hf Hf Te Te Hf Hf Hf Te Te Hf Hf Hf Te Te Hf Hf Hf Te Te Hf Hf Hf Te", "substrate_atoms": 72, "positions_from_the_learned_potential_A": [[2.12, 6.38, 7.17], [8.48, 6.38, 8.01], [2.12, 0.02, 9.28], [2.12, 4.23, 9.28], [4.24, 6.38, 10.45], [4.24, 2.13, 10.4], [2.12, 2.13, 11.67], [2.12, 6.38, 11.66], [0.0, 0.0, 12.89], [0.0, 4.26, 12.89], [2.12, 6.38, 14.11], [2.12, 2.13, 14.11], [0.0, 2.13, 15.34], [0.0, 6.38, 15.34], [2.12, 0.0, 16.56], [2.12, 4.26, 16.56], [4.24, 6.38, 17.78], [4.24, 2.13, 17.78], [2.12, 2.13, 19.01], [2.12, 6.38, 19.01], [0.0, 0.0, 20.23], [0.0, 4.26, 20.23], [2.12, 6.38, 21.46], [2.12, 2.13, 21.46], [0.0, 2.13, 22.68], [0.0, 6.38, 22.68], [2.12, 8.5, 23.9], [2.12, 4.27, 23.9], [4.25, 6.39, 25.15], [4.23, 2.12, 25.11], [2.1, 2.14, 26.3], [2.12, 6.39, 26.39], [0.02, 8.51, 27.6], [0.01, 4.26, 27.62], [2.11, 2.17, 28.69], [0.02, 2.09, 29.93], [6.36, 6.38, 7.17], [4.24, 6.38, 8.01], [6.37, 0.02, 9.28], [6.36, 4.23, 9.28], [8.48, 6.38, 10.45], [0.0, 2.13, 10.4], [6.36, 2.13, 11.67], [6.36, 6.38, 11.66], [4.24, 0.0, 12.89], [4.24, 4.26, 12.89], [6.36, 6.38, 14.11], [6.36, 2.13, 14.11], [4.24, 2.13, 15.34], [4.24, 6.38, 15.34], [6.36, 0.0, 16.56], [6.36, 4.26, 16.56], [8.48, 6.38, 17.78], [8.48, 2.13, 17.78], [6.36, 2.13, 19.01], [6.36, 6.38, 19.01], [4.24, 0.0, 20.23], [4.24, 4.26, 20.23], [6.36, 6.38, 21.46], [6.36, 2.13, 21.46], [4.24, 2.13, 22.68], [4.24, 6.38, 22.68], [6.37, 8.49, 23.9], [6.37, 4.27, 23.9], [0.0, 6.38, 25.16], [0.0, 2.13, 25.09], [6.37, 2.11, 26.26], [6.38, 6.38, 26.39], [4.25, 8.48, 27.58], [4.25, 4.3, 27.54], [6.41, 2.08, 28.62], [4.3, 2.17, 29.59], [1.12, 2.45, 46.59], [1.97, 5.0, 45.3], [1.12, 2.45, 43.65], [1.96, 5.0, 42.0], [1.11, 2.45, 40.71], [1.96, 5.0, 37.66], [1.11, 2.45, 36.37], [1.95, 5.0, 34.7], [1.09, 2.46, 33.07], [0.28, 8.41, 31.71], [2.81, 7.56, 46.59], [3.66, 1.6, 45.3], [2.81, 7.56, 43.65], [3.66, 1.6, 42.0], [2.81, 7.56, 40.71], [3.66, 1.6, 37.66], [2.81, 7.56, 36.37], [3.67, 1.6, 34.75], [2.8, 7.52, 33.08], [1.95, 4.98, 31.72], [6.21, 0.75, 46.59], [7.06, 3.3, 45.3], [6.21, 0.75, 43.65], [7.05, 3.3, 42.0], [6.2, 0.75, 40.71], [7.05, 3.3, 37.66], [6.21, 0.75, 36.37], [7.06, 3.31, 34.72], [6.23, 0.74, 33.08], [5.34, 6.71, 31.71], [7.91, 5.85, 46.59], [0.27, 8.41, 45.3], [7.9, 5.85, 43.65], [0.27, 8.41, 42.0], [7.9, 5.85, 40.71], [0.26, 8.41, 37.66], [7.9, 5.86, 36.37], [0.27, 8.41, 34.69], [7.9, 5.88, 33.07], [7.04, 3.35, 31.81], [4.51, 4.15, 46.59], [5.36, 6.71, 45.3], [4.51, 4.15, 43.65], [5.36, 6.71, 42.0], [4.5, 4.15, 40.71], [5.35, 6.71, 37.66], [4.51, 4.15, 36.37], [5.36, 6.71, 34.69], [4.48, 4.17, 33.09], [3.63, 1.56, 31.91]], "relaxed_positions_A": [[2.12, 6.38, 7.17], [8.48, 6.38, 8.01], [2.12, 0.02, 9.28], [2.12, 4.23, 9.28], [4.24, 6.38, 10.45], [4.24, 2.13, 10.4], [2.12, 2.13, 11.67], [2.12, 6.38, 11.66], [0.0, 0.0, 12.89], [0.0, 4.26, 12.89], [2.12, 6.38, 14.11], [2.12, 2.13, 14.11], [0.0, 2.13, 15.34], [0.0, 6.38, 15.34], [2.12, 0.0, 16.56], [2.12, 4.26, 16.56], [4.24, 6.38, 17.78], [4.24, 2.13, 17.78], [2.12, 2.13, 19.01], [2.12, 6.38, 19.01], [0.0, 0.0, 20.23], [0.0, 4.26, 20.23], [2.12, 6.38, 21.46], [2.12, 2.13, 21.46], [0.0, 2.13, 22.68], [0.0, 6.38, 22.68], [2.11, 8.5, 23.92], [2.11, 4.26, 23.91], [4.24, 6.38, 25.13], [4.22, 2.12, 25.11], [2.09, 2.13, 26.31], [2.11, 6.37, 26.38], [-0.0, 8.49, 27.6], [-0.02, 4.25, 27.62], [2.06, 2.15, 28.7], [-0.02, 2.05, 29.96], [6.36, 6.38, 7.17], [4.24, 6.38, 8.01], [6.37, 0.02, 9.28], [6.36, 4.23, 9.28], [8.48, 6.38, 10.45], [0.0, 2.13, 10.4], [6.36, 2.13, 11.67], [6.36, 6.38, 11.66], [4.24, 0.0, 12.89], [4.24, 4.26, 12.89], [6.36, 6.38, 14.11], [6.36, 2.13, 14.11], [4.24, 2.13, 15.34], [4.24, 6.38, 15.34], [6.36, 0.0, 16.56], [6.36, 4.26, 16.56], [8.48, 6.38, 17.78], [8.48, 2.13, 17.78], [6.36, 2.13, 19.01], [6.36, 6.38, 19.01], [4.24, 0.0, 20.23], [4.24, 4.26, 20.23], [6.36, 6.38, 21.46], [6.36, 2.13, 21.46], [4.24, 2.13, 22.68], [4.24, 6.38, 22.68], [6.36, 8.49, 23.91], [6.36, 4.26, 23.91], [-0.01, 6.37, 25.14], [-0.01, 2.12, 25.1], [6.36, 2.1, 26.27], [6.36, 6.37, 26.38], [4.22, 8.46, 27.55], [4.23, 4.28, 27.54], [6.38, 2.08, 28.64], [4.25, 2.12, 29.57], [1.17, 2.48, 46.66], [2.01, 5.04, 45.37], [1.16, 2.48, 43.72], [2.01, 5.04, 42.07], [1.16, 2.48, 40.78], [2.01, 5.04, 37.73], [1.16, 2.48, 36.44], [2.01, 5.03, 34.76], [1.15, 2.49, 33.09], [0.34, 8.44, 31.75], [2.86, 7.59, 46.66], [3.71, 1.63, 45.37], [2.86, 7.59, 43.72], [3.71, 1.63, 42.07], [2.85, 7.59, 40.78], [3.7, 1.63, 37.73], [2.86, 7.59, 36.44], [3.72, 1.63, 34.81], [2.85, 7.56, 33.12], [2.0, 5.02, 31.77], [6.26, 0.78, 46.66], [7.1, 3.33, 45.37], [6.25, 0.78, 43.72], [7.1, 3.33, 42.07], [6.25, 0.78, 40.78], [7.1, 3.33, 37.73], [6.25, 0.78, 36.44], [7.12, 3.34, 34.77], [6.28, 0.79, 33.11], [5.4, 6.75, 31.77], [7.95, 5.89, 46.66], [0.32, 8.44, 45.37], [7.95, 5.89, 43.72], [0.31, 8.44, 42.07], [7.95, 5.89, 40.78], [0.31, 8.44, 37.73], [7.95, 5.89, 36.44], [0.31, 8.45, 34.75], [7.95, 5.9, 33.12], [7.09, 3.39, 31.83], [4.56, 4.18, 46.66], [5.41, 6.74, 45.37], [4.56, 4.18, 43.72], [5.4, 6.74, 42.07], [4.55, 4.18, 40.78], [5.4, 6.74, 37.73], [4.56, 4.19, 36.44], [5.4, 6.74, 34.76], [4.54, 4.19, 33.13], [3.7, 1.59, 31.94]], "largest_force_eV_per_A": 0.062}, "notes_on_the_results": {"known_limit": "Against measurements of liquid metals on crystals with a gap, this method's works of separation did worse than predicting no change. They are those of ideal, clean faces, and can be many times the measured ones, above all on diamond, SiC and nitrides. ", "warnings": ["The Fermi level has reached r²SCAN's own valence band, whose carriers hold it back, so the barriers are less sure. The edges are read just behind the relaxed atoms.", "A negative barrier's size isn't reliable, since the edges were corrected after the charge had settled, and the k-mesh misses the band's extremum. It means that there is little or no barrier, and that the other is about the gap."]}, "run_times": ["structure search with the learned potential PET-MAD and D3 (122 atoms): 72 s on 16 vCPUs (Intel Xeon).", "r²SCAN+rVV10 potentials and edges of a bulk crystal in our DFT code (6 atoms): 8 s on 16 vCPUs (AMD EPYC).", "HSE06 band edges of a bulk crystal in our DFT code (6 atoms): 10 s on 16 vCPUs (AMD EPYC).", "r²SCAN+rVV10 relaxation of a slab in our DFT code, 3 runs (50 to 122 atoms): 81 to 614 s each on 16 vCPUs (Intel Xeon).", "r²SCAN+rVV10 single point of a slab in our DFT code, 3 runs (50 to 122 atoms): 40 to 959 s each on 16 vCPUs (Intel Xeon)."]}